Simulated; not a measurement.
{"material": "I-42d MgGeAs₂(100) on P6₃/mmc Sc₂O₂S(0001)", "family": "junctions of semiconductors and insulators", "design": {"substrate": "Sc2O2S", "film": "MgGeAs2", "fit": 1}, "method": "One abrupt interface between two stoichiometric slabs in vacuum, at 0 K, with the film strained to the substrate. Indices are on the axes of each space group's standard setting. Each crystal was relaxed beforehand in r²SCAN+rVV10 in VASP. The learned potential PET-MAD ranked its faces and endings, and with D3 chose the arrangement, and but for magnetic metals and some other magnets set the film's thinning and inner displacements and each slab's far face, which DFT holds as they are. r²SCAN+rVV10 in our DFT code (PAW, 480 eV, dipole correction) relaxed up to 6 Å on each side of the interface, and the same atoms of each slab alone, for up to three pairs of endings. The values are those of the pair with the highest work of separation less the cost of its two cuts, which is the potential's less what the bare slabs gain in DFT. Band edges are those of the unstrained bulk crystals in HSE06, plus any spin–orbit shift from r²SCAN in VASP, lined up by the atoms' potentials in each slab's middle, and followed to the interface along any field there.", "check_against_measurements": {"summary": "The valence offsets were compared with published measurements on 103 pairs, whatever face was measured, and the conduction offsets on 40, many of them derived from measured gaps. They were 0.91 and 0.93 eV off (root mean square). Half of the valence offsets were within 0.38 eV, but 19 missed by over 1 eV, and the worst by 3.9 eV. Sorted afterwards, those with a face that is said to be made neutral by a partly filled plane, or with a warning of a field, did no better than predicting no change, and those with a gap of over 6 eV were about 1.2 eV off. The work and the dipole are unchecked. About a fifth of the library was added after this comparison: most of its magnets, ordered alloys and semimetals, every crystal of over 24 atoms, and those with Pr, Nd or a noble gas.", "properties": {"valence offset": {"bar": "missed, with a mean error in a change of 0.92 eV, against a bar of 0.35 and 1.76 for predicting no change", "least_change_taken_as_resolved": "0.95 eV"}, "conduction offset": {"bar": "missed, with a mean error in a change of 0.70 eV, against a bar of 0.35 and 1.42 for predicting no change", "least_change_taken_as_resolved": "0.95 eV"}}}, "warnings": ["Nothing tests how far the two crystals would react in time, or whether this interface could be grown. Other faces, endings or oxygen contents can give very different values."], "caution": "Some of these results are doubtful; see the notes after them.", "substrate": {"formula": "Sc2O2S", "space_group": "P6_3/mmc", "lattice_lengths_A": [3.527, 3.527, 12.538], "face": "(0001)", "cells_in_the_ending": 1, "outer_planes_before_relaxing": "O, Sc at 0.5 Å, S at 2.3 Å", "on_the_relaxed_bare_face": "each element's outermost atom lies at a depth of 0.0 Å for O, 0.6 Å for Sc and 2.4 Å for S", "hse06_gap_eV": 3.24, "r2scan_rvv10_gap_without_spin_orbit_coupling_eV": 2.39, "spin_orbit_coupling_included": false, "bare_ionisation_energy_eV": 6.02, "bare_electron_affinity_eV": 2.78}, "film": {"formula": "MgGeAs2", "space_group": "I-42d", "lattice_lengths_A": [5.944, 5.944, 11.071], "face": "(100)", "cells_in_the_ending": 1, "outer_planes_before_relaxing": "MgGe, As₄ at 1.5 Å, Mg₂Ge₂ at 3.0 Å (the cut goes through a plane of Mg₂Ge₂, and leaves it partly filled, with MgGe)", "on_the_relaxed_bare_face": "each element's outermost atom lies at a depth of 0.0 Å for Ge, 1.1 Å for Mg and 1.3 Å for As", "note": "The lattice lengths are the unstrained crystal's, and the bare levels the strained film's.", "hse06_gap_eV": 1.51, "r2scan_rvv10_gap_without_spin_orbit_coupling_eV": 1.25, "spin_orbit_coupling_included": true, "bare_ionisation_energy_eV": 4.76, "bare_electron_affinity_eV": 3.24}, "fit": "1 cell of MgGeAs₂(100) on 6 of Sc₂O₂S(0001), with [010] along [1-100], in 64.7 Å² and 154 atoms; the film is strained by +2.8% and −4.4% in the plane and +1.1% along its normal", "values": {"valence_offset_eV": 1.62, "conduction_offset_eV": -0.11, "work_of_separation_J_per_m2": 0.65, "shortest_distance_across_A": 1.91, "interface_dipole_eV": 0.35, "alignment": "between types I and II, as the two conduction edges are nearly level"}, "standard_errors": {}, "definitions": {"valence_offset_eV": "The film's valence edge less the substrate's.", "conduction_offset_eV": "The film's conduction edge less the substrate's.", "work_of_separation_J_per_m2": "The energy to part the interface into two relaxed slabs, with the film still strained.", "shortest_distance_across_A": "The shortest distance between an atom of the substrate and one of the film.", "interface_dipole_eV": "How far joining raises the film's levels against the substrate's, from where a common vacuum level puts them."}, "search": ["the learned potential PET-MAD, with D3's dispersion, relaxed 32 placings of 2 pairs of endings, and has a work of separation of 0.86 J/m² for this one", "Sc₂O₂S ends, before relaxing and in one cell of its face, in O, Sc at 0.5 Å, S at 2.3 Å", "MgGeAs₂ ends, before relaxing and in one cell of its face, in MgGe, As₄ at 1.5 Å, Mg₂Ge₂ at 3.0 Å (the cut goes through a plane of Mg₂Ge₂, and leaves it partly filled, with MgGe)"], "other_endings": ["in the same DFT with MgGeAs₂ ending in As₂, Mg₂Ge₂ at 1.5 Å, As₄ at 3.0 Å (the cut goes through a plane of As₄, and leaves it partly filled, with As₂), which ranks 0.14 J/m² behind: valence offset +1.48 eV, conduction offset −0.25 eV, dipole +0.80 eV and work of separation 0.47 J/m², with a bare ionisation energy of 5.34 eV for MgGeAs₂ and Mg–O nearest across (its joined cell's furthest atom, of As, moved 1.36 Å; less sure, for a rearranged joined cell)"], "bonding": "shortest distance across 1.91 Å (Ge–O, the film's atom first); contacts within 1.17 times their covalent radii and 0.7 Å of both atoms' shortest: Ge–O 1.5 per nm² at 1.91 Å, Mg–O 1.5 per nm² at 1.98 Å, As–Sc 4.6 per nm² at 3.07–3.23 Å", "structure": {"cell_A": [[0.0, 6.11, 0.0], [-10.582, 0.0, 0.0], [0.0, 0.0, 56.0]], "symbols": "O Sc S Sc O O Sc S Sc O O Sc S Sc O O Sc S Sc O O Sc S Sc O O Sc S Sc O O Sc S Sc O O Sc S Sc O O Sc S Sc O O Sc S Sc O O Sc S Sc O O Sc S Sc O O Sc S Sc O O Sc S Sc O O Sc S Sc O O Sc S Sc O O Sc S Sc O O Sc S Sc O Mg Ge As As As As Mg Mg Ge Ge As As As As Mg Mg Ge Ge As As As As Mg Mg Ge Ge As As As As Mg Mg Ge Ge As As As As Mg Mg Ge Ge As As As As Mg Mg Ge Ge As As As As Mg Mg Ge Ge As As As As Mg Ge", "substrate_atoms": 90, "positions_from_the_learned_potential_A": [[-7.06, 2.04, 6.73], [-5.3, 1.02, 7.31], [-7.06, 6.11, 9.09], [-5.29, 1.02, 10.88], [-7.06, 2.04, 11.4], [-5.29, 1.02, 13.03], [-7.05, 2.04, 13.55], [-7.05, -0.0, 15.34], [-7.05, 2.04, 17.14], [-5.29, 1.02, 17.66], [-7.05, 2.04, 19.29], [-5.28, 1.02, 19.8], [-7.04, 0.07, 21.59], [-5.26, 0.94, 23.46], [-7.22, 2.19, 24.1], [-8.82, 5.09, 6.73], [-7.06, 4.07, 7.31], [-8.82, 3.05, 9.09], [-7.06, 4.07, 10.88], [-8.82, 5.09, 11.4], [-7.05, 4.07, 13.03], [-8.82, 5.09, 13.55], [-8.82, 3.05, 15.34], [-8.82, 5.09, 17.14], [-7.05, 4.07, 17.66], [-8.81, 5.09, 19.3], [-7.05, 4.07, 19.78], [-8.82, 3.07, 21.57], [-7.08, 4.21, 23.24], [-8.79, 5.18, 23.86], [-3.53, 2.04, 6.73], [-1.77, 1.02, 7.31], [-3.53, 6.11, 9.09], [-1.77, 1.02, 10.88], [-3.53, 2.04, 11.4], [-1.76, 1.02, 13.03], [-3.53, 2.04, 13.55], [-3.53, -0.0, 15.34], [-3.53, 2.04, 17.14], [-1.76, 1.02, 17.66], [-3.53, 2.04, 19.31], [-1.77, 1.02, 19.79], [-3.53, 6.09, 21.64], [-1.69, 0.94, 23.32], [-3.46, 1.91, 24.07], [-5.29, 5.09, 6.73], [-3.53, 4.07, 7.31], [-5.3, 3.05, 9.09], [-3.53, 4.07, 10.88], [-5.3, 5.09, 11.4], [-3.53, 4.07, 13.03], [-5.29, 5.09, 13.55], [-5.29, 3.05, 15.34], [-5.29, 5.09, 17.14], [-3.53, 4.07, 17.66], [-5.29, 5.09, 19.32], [-3.53, 4.07, 19.81], [-5.28, 3.01, 21.67], [-3.49, 4.08, 23.49], [-5.32, 5.06, 23.84], [-0.0, 2.04, 6.73], [-8.82, 1.02, 7.31], [-0.0, 6.11, 9.09], [-8.82, 1.02, 10.88], [-0.0, 2.04, 11.4], [-8.82, 1.02, 13.03], [-0.0, 2.04, 13.55], [0.0, 0.0, 15.34], [-0.0, 2.04, 17.14], [-8.82, 1.02, 17.66], [-0.0, 2.04, 19.3], [-8.82, 1.03, 19.76], [-0.0, 6.08, 21.56], [-8.92, 1.01, 23.24], [-10.58, 2.0, 23.87], [-1.77, 5.09, 6.73], [-0.0, 4.07, 7.31], [-1.77, 3.05, 9.09], [-0.0, 4.07, 10.88], [-1.77, 5.09, 11.4], [-0.0, 4.07, 13.03], [-1.76, 5.09, 13.55], [-1.76, 3.05, 15.34], [-1.76, 5.09, 17.14], [-0.0, 4.07, 17.66], [-1.77, 5.09, 19.31], [-0.01, 4.07, 19.79], [-1.78, 3.04, 21.63], [-10.55, 4.05, 23.44], [-1.7, 5.05, 23.93], [-10.55, 5.8, 47.58], [-3.83, 4.49, 49.27], [-5.74, 4.46, 47.81], [-8.7, 1.34, 47.79], [-4.06, 0.2, 47.59], [-1.38, 3.69, 47.55], [-5.09, 2.4, 46.26], [-7.66, 5.56, 46.24], [-10.25, 2.35, 46.23], [-2.47, 5.3, 46.01], [-1.03, 0.79, 44.84], [-3.75, 3.92, 44.55], [-8.95, 3.75, 44.69], [-6.31, 0.83, 44.5], [-10.29, 5.39, 43.14], [-2.37, 2.33, 43.13], [-5.01, 5.38, 43.14], [-7.65, 2.33, 43.13], [-6.33, 3.86, 41.79], [-8.97, 0.97, 41.63], [-3.68, 0.64, 41.63], [-1.04, 3.86, 41.48], [-5.0, 2.33, 40.13], [-7.66, 5.39, 40.13], [-10.3, 2.33, 40.13], [-2.36, 5.38, 40.13], [-1.04, 0.8, 38.78], [-3.68, 4.02, 38.62], [-8.98, 3.69, 38.63], [-6.33, 0.8, 38.47], [-10.29, 5.39, 37.12], [-2.37, 2.33, 37.12], [-5.01, 5.38, 37.12], [-7.65, 2.33, 37.12], [-6.33, 3.86, 35.77], [-8.97, 0.97, 35.62], [-3.68, 0.64, 35.62], [-1.04, 3.86, 35.47], [-5.0, 2.33, 34.12], [-7.66, 5.39, 34.12], [-10.3, 2.33, 34.12], [-2.36, 5.38, 34.12], [-1.04, 0.8, 32.77], [-3.68, 4.02, 32.61], [-8.98, 3.69, 32.61], [-6.33, 0.8, 32.46], [-10.29, 5.39, 31.11], [-2.37, 2.33, 31.11], [-5.01, 5.38, 31.11], [-7.65, 2.33, 31.11], [-6.41, 3.92, 29.78], [-8.94, 0.95, 29.56], [-3.6, 0.59, 29.65], [-1.02, 3.83, 29.5], [-4.99, 2.38, 28.3], [-7.64, 5.4, 27.95], [-10.36, 2.3, 28.09], [-2.34, 5.27, 28.08], [-0.95, 0.63, 26.7], [-3.93, 4.22, 26.63], [-9.19, 3.75, 26.46], [-5.79, 0.55, 26.47], [-3.18, 1.84, 26.01], [-7.38, 2.24, 25.97]], "relaxed_positions_A": [[-7.06, 2.04, 6.73], [-5.3, 1.02, 7.31], [-7.06, 6.11, 9.09], [-5.29, 1.02, 10.88], [-7.06, 2.04, 11.4], [-5.29, 1.02, 13.03], [-7.05, 2.04, 13.55], [-7.05, 0.0, 15.34], [-7.05, 2.04, 17.14], [-5.29, 1.02, 17.66], [-7.05, 2.04, 19.28], [-5.28, 1.02, 19.81], [-7.04, 0.08, 21.58], [-5.26, 0.94, 23.47], [-7.19, 2.22, 24.06], [-8.82, 5.09, 6.73], [-7.06, 4.07, 7.31], [-8.82, 3.05, 9.09], [-7.06, 4.07, 10.88], [-8.82, 5.09, 11.4], [-7.05, 4.07, 13.03], [-8.82, 5.09, 13.55], [-8.82, 3.05, 15.34], [-8.82, 5.09, 17.14], [-7.05, 4.07, 17.66], [-8.81, 5.09, 19.28], [-7.05, 4.07, 19.79], [-8.82, 3.08, 21.56], [-7.07, 4.21, 23.24], [-8.78, 5.2, 23.84], [-3.53, 2.04, 6.73], [-1.77, 1.02, 7.31], [-3.53, 6.11, 9.09], [-1.77, 1.02, 10.88], [-3.53, 2.04, 11.4], [-1.76, 1.02, 13.03], [-3.53, 2.04, 13.55], [-3.53, 0.0, 15.34], [-3.53, 2.04, 17.14], [-1.76, 1.02, 17.66], [-3.53, 2.04, 19.29], [-1.77, 1.02, 19.81], [-3.52, 6.09, 21.63], [-1.68, 0.93, 23.36], [-3.46, 1.89, 24.07], [-5.29, 5.09, 6.73], [-3.53, 4.07, 7.31], [-5.3, 3.05, 9.09], [-3.53, 4.07, 10.88], [-5.3, 5.09, 11.4], [-3.53, 4.07, 13.03], [-5.29, 5.09, 13.55], [-5.29, 3.05, 15.34], [-5.29, 5.09, 17.14], [-3.53, 4.07, 17.66], [-5.29, 5.09, 19.3], [-3.52, 4.07, 19.84], [-5.28, 3.01, 21.65], [-3.5, 4.07, 23.55], [-5.32, 5.07, 23.82], [-0.0, 2.04, 6.73], [-8.82, 1.02, 7.31], [-0.0, 6.11, 9.09], [-8.82, 1.02, 10.88], [-0.0, 2.04, 11.4], [-8.82, 1.02, 13.03], [0.0, 2.04, 13.55], [0.0, 0.0, 15.34], [0.0, 2.04, 17.14], [-8.82, 1.02, 17.66], [-0.0, 2.04, 19.28], [-8.82, 1.03, 19.78], [0.0, 6.09, 21.56], [-8.91, 1.02, 23.26], [-10.58, 2.0, 23.85], [-1.77, 5.09, 6.73], [-0.0, 4.07, 7.31], [-1.77, 3.05, 9.09], [-0.0, 4.07, 10.88], [-1.77, 5.09, 11.4], [0.0, 4.07, 13.03], [-1.76, 5.09, 13.55], [-1.76, 3.05, 15.34], [-1.76, 5.09, 17.14], [0.0, 4.07, 17.66], [-1.77, 5.09, 19.29], [-0.01, 4.07, 19.81], [-1.77, 3.04, 21.62], [-10.54, 4.05, 23.48], [-1.71, 5.04, 23.92], [-10.58, 5.78, 47.57], [-3.87, 4.48, 49.26], [-5.77, 4.45, 47.8], [-8.74, 1.32, 47.78], [-4.09, 0.19, 47.58], [-1.41, 3.68, 47.54], [-5.12, 2.39, 46.25], [-7.7, 5.55, 46.23], [-10.29, 2.34, 46.22], [-2.5, 5.29, 46.0], [-1.06, 0.77, 44.83], [-3.79, 3.91, 44.54], [-8.99, 3.73, 44.68], [-6.34, 0.81, 44.49], [-10.33, 5.37, 43.13], [-2.4, 2.32, 43.13], [-5.04, 5.37, 43.13], [-7.68, 2.32, 43.13], [-6.36, 3.84, 41.78], [-9.01, 0.95, 41.62], [-3.72, 0.62, 41.62], [-1.07, 3.85, 41.47], [-5.03, 2.32, 40.12], [-7.69, 5.37, 40.12], [-10.34, 2.31, 40.12], [-2.39, 5.37, 40.12], [-1.07, 0.79, 38.77], [-3.72, 4.01, 38.62], [-9.01, 3.68, 38.62], [-6.36, 0.79, 38.46], [-10.33, 5.37, 37.11], [-2.4, 2.32, 37.11], [-5.04, 5.37, 37.12], [-7.68, 2.32, 37.11], [-6.36, 3.84, 35.76], [-9.01, 0.95, 35.61], [-3.72, 0.62, 35.61], [-1.07, 3.85, 35.46], [-5.03, 2.32, 34.11], [-7.69, 5.37, 34.11], [-10.34, 2.31, 34.11], [-2.39, 5.37, 34.11], [-1.07, 0.79, 32.76], [-3.72, 4.01, 32.6], [-9.01, 3.68, 32.6], [-6.36, 0.79, 32.45], [-10.33, 5.37, 31.1], [-2.4, 2.32, 31.1], [-5.04, 5.37, 31.1], [-7.68, 2.32, 31.1], [-6.45, 3.91, 29.77], [-8.97, 0.93, 29.54], [-3.63, 0.57, 29.63], [-1.06, 3.81, 29.47], [-5.02, 2.38, 28.31], [-7.68, 5.37, 27.95], [-10.4, 2.26, 28.09], [-2.37, 5.27, 28.06], [-0.94, 0.59, 26.66], [-3.97, 4.19, 26.6], [-9.24, 3.67, 26.42], [-5.81, 0.56, 26.47], [-3.2, 1.79, 26.04], [-7.38, 2.24, 25.96]], "largest_force_eV_per_A": 0.036}, "notes_on_the_results": {"known_limit": "Our DFT code often warns that a k-mesh, which is shifted off Γ, lacks the crystal's symmetry. For 107 bulk crystals with that warning, the HSE06 gaps were within 0.1 eV of VASP's. Its effect on the slabs is untested. ", "warnings": ["MgGeAs₂'s bare levels, and so the dipole, are those of its partly filled plane, and may be far from a real surface's. So may the line-up, where the crystals hardly bond.", "The joined cell has rearranged, moving an atom of Mg in MgGeAs₂ by 1.3 Å, and another search could end elsewhere.", "Alone, the slab of MgGeAs₂ has rearranged, moving an atom of Ge by 1.6 Å. Its bare levels are that slab's, and the work is measured against it."]}, "run_times": ["structure search with the learned potential PET-MAD and D3 (154 atoms): 416 s on 16 vCPUs (AMD EPYC).", "r²SCAN+rVV10 potentials and edges of a bulk crystal in our DFT code, 2 runs (8 to 10 atoms): 6 to 7 s each on 16 vCPUs (AMD EPYC, Intel Xeon).", "HSE06 band edges of a bulk crystal in our DFT code, 2 runs (8 to 10 atoms): 10 to 21 s each on 16 vCPUs (AMD EPYC).", "r²SCAN+rVV10 relaxation of a slab in our DFT code, 5 runs (64 to 154 atoms): 54 to 685 s each on 16 vCPUs (AMD EPYC, Intel Xeon).", "r²SCAN+rVV10 single point of a slab in our DFT code, 5 runs (64 to 154 atoms): 42 to 215 s each on 16 vCPUs (AMD EPYC, Intel Xeon)."]}